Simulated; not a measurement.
{"material": "P4/nmm SnO(001) on Fm-3m HgF₂(100)", "family": "junctions of semiconductors and insulators", "design": {"substrate": "HgF2", "film": "SnO", "fit": 1}, "method": "One abrupt interface between two stoichiometric slabs in vacuum, at 0 K, with the film strained to the substrate. Indices are on the axes of each space group's standard setting. Each crystal was relaxed beforehand in r²SCAN+rVV10 in VASP. The learned potential PET-MAD ranked its faces and endings, and with D3 chose the arrangement, and but for magnetic metals and some other magnets set the film's thinning and inner displacements and each slab's far face, which DFT holds as they are. r²SCAN+rVV10 in our DFT code (PAW, 480 eV, dipole correction) relaxed up to 6 Å on each side of the interface, and the same atoms of each slab alone, for up to three pairs of endings. The values are those of the pair with the highest work of separation less the cost of its two cuts, which is the potential's less what the bare slabs gain in DFT. Band edges are those of the unstrained bulk crystals in HSE06, plus any spin–orbit shift from r²SCAN in VASP, lined up by the atoms' potentials in each slab's middle, and followed to the interface along any field there.", "check_against_measurements": {"summary": "The valence offsets were compared with published measurements on 103 pairs, whatever face was measured, and the conduction offsets on 40, many of them derived from measured gaps. They were 0.91 and 0.93 eV off (root mean square). Half of the valence offsets were within 0.38 eV, but 19 missed by over 1 eV, and the worst by 3.9 eV. Sorted afterwards, those with a face that is said to be made neutral by a partly filled plane, or with a warning of a field, did no better than predicting no change, and those with a gap of over 6 eV were about 1.2 eV off. The work and the dipole are unchecked. About a fifth of the library was added after this comparison: most of its magnets, ordered alloys and semimetals, every crystal of over 24 atoms, and those with Pr, Nd or a noble gas.", "properties": {"valence offset": {"bar": "missed, with a mean error in a change of 0.92 eV, against a bar of 0.35 and 1.76 for predicting no change", "least_change_taken_as_resolved": "0.95 eV"}, "conduction offset": {"bar": "missed, with a mean error in a change of 0.70 eV, against a bar of 0.35 and 1.42 for predicting no change", "least_change_taken_as_resolved": "0.95 eV"}}}, "known_limit": "Our DFT code often warns that a k-mesh, which is shifted off Γ, lacks the crystal's symmetry. For 107 bulk crystals with that warning, the HSE06 gaps were within 0.1 eV of VASP's. Its effect on the slabs is untested.", "warnings": ["Nothing tests how far the two crystals would react in time, or whether this interface could be grown. Other faces, endings or oxygen contents can give very different values."], "caution": "Some of these results are doubtful; see the notes after them.", "substrate": {"formula": "HgF2", "space_group": "Fm-3m", "lattice_lengths_A": [5.54, 5.54, 5.54], "face": "(100)", "cells_in_the_ending": 1, "outer_planes_before_relaxing": "F, Hg at 1.4 Å, F₂ at 2.8 Å (the cut goes through a plane of F₂, and leaves it partly filled, with F)", "on_the_relaxed_bare_face": "each element's outermost atom lies at a depth of 0.0 Å for F and 1.1 Å for Hg", "hse06_gap_eV": 2.48, "r2scan_rvv10_gap_without_spin_orbit_coupling_eV": 1.44, "spin_orbit_coupling_included": true, "bare_ionisation_energy_eV": 9.57, "bare_electron_affinity_eV": 7.08}, "film": {"formula": "SnO", "space_group": "P4/nmm", "lattice_lengths_A": [3.797, 3.797, 4.771], "face": "(001)", "cells_in_the_ending": 1, "outer_planes_before_relaxing": "Sn, O₂ at 1.2 Å, Sn at 2.3 Å", "on_the_relaxed_bare_face": "each element's outermost atom lies at a depth of 0.0 Å for Sn and 1.1 Å for O", "note": "The lattice lengths are the unstrained crystal's, and the bare levels the strained film's.", "hse06_gap_eV": 0.24, "r2scan_rvv10_gap_without_spin_orbit_coupling_eV": -0.01, "spin_orbit_coupling_included": true, "bare_ionisation_energy_eV": 4.28, "bare_electron_affinity_eV": 4.03}, "fit": "1 cell of SnO(001) on 1 of HgF₂(100), with [010] along [011], in 15.3 Å² and 44 atoms; the film is strained by +3.2% and +3.2% in the plane and −0.6% along its normal", "values": {"valence_offset_eV": 2.73, "conduction_offset_eV": 0.49, "work_of_separation_J_per_m2": 2.05, "shortest_distance_across_A": 2.11, "interface_dipole_eV": -2.56, "alignment": "a broken gap (type III), with the lower conduction edge in HgF₂ and the higher valence edge in SnO"}, "standard_errors": {"valence_offset_eV": 0.2, "conduction_offset_eV": 0.2, "interface_dipole_eV": 0.2}, "definitions": {"valence_offset_eV": "The film's valence edge less the substrate's.", "conduction_offset_eV": "The film's conduction edge less the substrate's.", "work_of_separation_J_per_m2": "The energy to part the interface into two relaxed slabs, with the film still strained.", "shortest_distance_across_A": "The shortest distance between an atom of the substrate and one of the film.", "interface_dipole_eV": "How far joining raises the film's levels against the substrate's, from where a common vacuum level puts them.", "standard_errors": "Rough allowances for tied endings, a field in a slab, charge in r²SCAN's bands or a semimetal's gap on the k-mesh. They aren't statistical, and leave out the method's own error."}, "search": ["the learned potential PET-MAD, with D3's dispersion, relaxed 32 placings, and has a work of separation of 1.85 J/m² for this one", "HgF₂ ends, before relaxing and in one cell of its face, in F, Hg at 1.4 Å, F₂ at 2.8 Å (the cut goes through a plane of F₂, and leaves it partly filled, with F)", "SnO ends, before relaxing and in one cell of its face, in Sn, O₂ at 1.2 Å, Sn at 2.3 Å"], "other_endings": [], "bonding": "shortest distance across 2.11 Å (Sn–F, the film's atom first); contacts within 1.17 times their covalent radii and 0.7 Å of both atoms' shortest: Sn–F 6.5 per nm² at 2.11 Å, Sn–Hg 6.5 per nm² at 2.60 Å", "structure": {"cell_A": [[3.917, 0.0, 0.0], [0.0, 3.917, 0.0], [0.0, 0.0, 57.6]], "symbols": "F Hg F F Hg F F Hg F F Hg F F Hg F F Hg F F Hg F F Hg F Sn O O Sn Sn O O Sn Sn O O Sn Sn O O Sn Sn O O Sn", "substrate_atoms": 24, "positions_from_the_learned_potential_A": [[1.94, 0.51, 6.63], [1.95, 2.24, 7.76], [3.91, 1.93, 9.18], [1.95, 3.82, 9.23], [3.92, 3.91, 10.58], [1.96, -0.0, 11.96], [-0.0, 1.96, 11.96], [1.96, 1.96, 13.35], [0.0, 1.96, 14.73], [1.96, -0.0, 14.73], [0.0, 0.0, 16.12], [1.96, -0.0, 17.5], [-0.0, 1.96, 17.5], [1.96, 1.96, 18.89], [-0.0, 1.96, 20.27], [1.96, -0.0, 20.27], [0.0, 0.0, 21.66], [1.96, 0.0, 23.07], [0.01, 1.96, 23.07], [1.97, 1.97, 24.41], [0.02, 1.93, 25.83], [2.02, 0.01, 25.84], [3.83, 0.12, 27.21], [2.11, 1.82, 28.54], [2.54, 1.39, 50.97], [0.58, 1.39, 49.85], [2.54, 3.35, 49.85], [0.58, 3.35, 48.73], [2.54, 1.39, 46.08], [0.59, 1.39, 44.97], [2.55, 3.35, 44.97], [0.59, 3.35, 43.85], [2.54, 1.39, 41.34], [0.59, 1.39, 40.23], [2.55, 3.35, 40.23], [0.59, 3.35, 39.11], [2.54, 1.39, 36.6], [0.59, 1.39, 35.49], [2.55, 3.35, 35.49], [0.59, 3.35, 34.37], [2.56, 1.38, 31.72], [0.55, 1.44, 30.67], [2.49, 3.38, 30.67], [0.78, 3.15, 29.5]], "relaxed_positions_A": [[1.94, 0.51, 6.63], [1.95, 2.24, 7.76], [3.91, 1.93, 9.18], [1.95, 3.82, 9.23], [3.92, 3.91, 10.58], [1.96, 0.0, 11.96], [0.0, 1.96, 11.96], [1.96, 1.96, 13.35], [0.0, 1.96, 14.73], [1.96, 0.0, 14.73], [0.0, 0.0, 16.12], [1.96, 0.0, 17.5], [0.0, 1.96, 17.5], [1.96, 1.96, 18.89], [0.0, 1.96, 20.27], [1.96, 0.0, 20.27], [0.0, 0.0, 21.66], [1.96, -0.0, 23.05], [0.0, 1.96, 23.05], [1.97, 1.96, 24.42], [0.02, 1.91, 25.8], [2.02, -0.01, 25.81], [3.83, 0.1, 27.19], [2.1, 1.83, 28.51], [2.52, 1.42, 50.81], [0.55, 1.42, 49.69], [2.51, 3.38, 49.7], [0.56, 3.38, 48.58], [2.52, 1.42, 45.93], [0.56, 1.41, 44.81], [2.52, 3.38, 44.81], [0.56, 3.37, 43.7], [2.52, 1.42, 41.19], [0.56, 1.41, 40.07], [2.52, 3.38, 40.07], [0.56, 3.37, 38.96], [2.52, 1.42, 36.45], [0.56, 1.41, 35.33], [2.52, 3.38, 35.33], [0.56, 3.37, 34.22], [2.55, 1.38, 31.71], [0.54, 1.44, 30.63], [2.5, 3.39, 30.63], [0.78, 3.15, 29.48]], "largest_force_eV_per_A": 0.011}, "notes_on_the_results": {"warnings": ["The slab of HgF₂ carries a field, by which its levels are put 0.13 eV lower at the interface than in its middle. The values are less sure for that.", "HgF₂'s bare levels, and so the dipole, are those of its partly filled plane, and may be far from a real surface's. So may the line-up, where the crystals hardly bond.", "r²SCAN all but closes SnO's gap, so its edges are less sure.", "In r²SCAN's narrower gaps the two crystals' bands overlap, so charge that passes between them may make the offsets too small.", "The joined cell has rearranged, moving an atom of F in HgF₂ by 1.8 Å, and another search could end elsewhere.", "Alone, the slab of HgF₂ has rearranged, moving an atom of F by 2.4 Å. Its bare levels are that slab's, and the work is measured against it."]}, "run_times": ["structure search with the learned potential PET-MAD and D3 (44 atoms): 224 s on 16 vCPUs (AMD EPYC).", "r²SCAN+rVV10 potentials and edges of a bulk crystal in our DFT code, 2 runs (3 to 4 atoms): 5 to 7 s each on 16 vCPUs (AMD EPYC, Intel Xeon).", "HSE06 band edges of a bulk crystal in our DFT code, 2 runs (3 to 4 atoms): 7 to 8 s each on 16 vCPUs (AMD EPYC).", "r²SCAN+rVV10 relaxation of a slab in our DFT code, 3 runs (20 to 44 atoms): 21 to 193 s each on 16 vCPUs (AMD EPYC).", "r²SCAN+rVV10 single point of a slab in our DFT code, 3 runs (20 to 44 atoms): 12 to 80 s each on 16 vCPUs (AMD EPYC, Intel Xeon)."]}